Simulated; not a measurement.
{"series": "Ordered monolayers: R = octadecyl; bare ZrN(100); 3.18 molecules per nm²", "what_changes": "the head", "about": "These values are gathered from the members' own records, and the series may have further members that aren't given here. A pair of members is compared in the methods that have both. The methods disagree on it if two put it in opposite orders, each by more than any stated margin, and it's otherwise too close to tell if one is within that margin. Signs are counted likewise. A percentage is null where the mean size is within the margin. Agreement between methods doesn't show that they're right.", "quantities": [{"quantity": "the energy of the equation, per molecule, in eV", "methods_and_checks": ["Plane-wave PAW DFT in VASP 6.6.1, at 0 K with no vibrations. rev-vdW-DF2 relaxed the structures, and r²SCAN+rVV10, optB88-vdW and BEEF-vdW are single points on those. This slab is thin: with four more planes, one layer's change of work function went from 0.13 to 0.28 eV, and the energy moved by at most 0.05 eV (4%). These calculations missed our marks against measured monolayers, as their changes of work function are off by 69 to 87%, mostly too negative, and their energies are unchecked. A second, harder search of 55 random layers found a packing over 0.1 eV lower for 3 of them, by up to 0.3 eV (16%). It moved their changes of work function, which depend strongly on the packing, by about 0.14 eV (12%) on average, and by up to 1.6 eV."], "members": [{"member": "R–COOH → RCOO* + ½ H₂", "rev-vdW-DF2": -4.26, "r²SCAN+rVV10": -4.56, "optB88-vdW": -5.06, "BEEF-vdW": -3.79}, {"member": "R–NH₂ → RNH₂*", "rev-vdW-DF2": -2.44, "r²SCAN+rVV10": -2.57, "optB88-vdW": -3.11, "BEEF-vdW": -1.79}, {"member": "R–PO(OH)₂ → RPO₃H* + ½ H₂", "rev-vdW-DF2": -5.24, "r²SCAN+rVV10": -5.51, "optB88-vdW": -6.05, "BEEF-vdW": -4.77}, {"member": "R–SH → RS* + ½ H₂", "rev-vdW-DF2": -3.32, "r²SCAN+rVV10": -3.57, "optB88-vdW": -4.05, "BEEF-vdW": -2.71}], "agreement": {"margin": 0.1, "all methods": {"on_each_member's_sign": {"agree": 4, "disagree": 0}, "on_each_pair's_order": {"agree": 6, "disagree": 0}}, "r²SCAN+rVV10 against rev-vdW-DF2": {"on_each_member's_sign": {"agree": 4, "disagree": 0}, "on_each_pair's_order": {"agree": 6, "disagree": 0}, "mean_difference": -0.237, "mean_absolute_difference_as_percent_of_the_mean_size": 6.2, "mean_absolute_difference_in_changes_between_members_as_percent_of_their_mean_size": 5.7}, "optB88-vdW against rev-vdW-DF2": {"on_each_member's_sign": {"agree": 4, "disagree": 0}, "on_each_pair's_order": {"agree": 6, "disagree": 0}, "mean_difference": -0.752, "mean_absolute_difference_as_percent_of_the_mean_size": 19.7, "mean_absolute_difference_in_changes_between_members_as_percent_of_their_mean_size": 5.2}, "BEEF-vdW against rev-vdW-DF2": {"on_each_member's_sign": {"agree": 4, "disagree": 0}, "on_each_pair's_order": {"agree": 6, "disagree": 0}, "mean_difference": 0.55, "mean_absolute_difference_as_percent_of_the_mean_size": 14.4, "mean_absolute_difference_in_changes_between_members_as_percent_of_their_mean_size": 7.3}}}, {"quantity": "the change of work function, in eV"}]}